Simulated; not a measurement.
{"property": "how strain changes a point defect's energies", "host": "4H-SiC", "formula": "SiC", "defect": "an interstitial F paired with an interstitial F", "symbol": "F_i–F_i", "method": "Plane-wave PAW DFT, in a supercell of 160 sites with one k-point away from Γ, Gaussian smearing of 0.01 eV and no symmetry, at 0 K and without vibrations, dispersion or spin–orbit coupling. Each charge starts from its own lowest site, structure and spin, which a search of many sites, rebonded shapes and random moves had found in r²SCAN and HSE06, without strain and with an older build. HSE06 relaxed the atoms to 0.005 eV/Å without strain, and to 0.01 at each strain of the series. DD-r²SCAN and r²SCAN each moved the atoms again, without strain. Each method has its own lattice and elastic constants, and its cutoff's middle is 510 eV in HSE06, 570 eV in DD-r²SCAN and 570 eV in r²SCAN. DD-r²SCAN is a dielectric-dependent global hybrid on r²SCAN, whose 15.1% of exact exchange is the inverse of r²SCAN's optical permittivity. G₀W₀ gives only the slope of the host's gap, on r²SCAN's orbitals and lattice and among 6×6×2 k-points. Each relaxed cell was searched for lower electronic states. A strained one starts from the unstrained structure and magnetic order, so another form may come lower under strain. Dipoles come from the stress less the perfect supercell's, averaged over the defect's own symmetry. Charged formation energies have Kumagai and Oba's correction, with r²SCAN's static permittivity and its slope in the strain. Their dipoles take the band edge's own slope, in place of the program's estimated offset.", "known_error": "Against measurements, and as a share of their mean size, HSE06 missed the volumes of 12 dopants in Si, Ge, GaAs and diamond by 20% on average, the pressure shifts of 16 levels in Si, Ge, GaAs and InP by 19%, and the traceless dipoles of 6 defects in Si and diamond by 26%, with every clear sign right. Most of those levels' shifts are largely the band's own. No other host was checked, and so no oxide or nitride.", "definitions": "Strain and stress are positive in tension. The conventional cell's a lies along x and its b in the plane of x and y, and tensors are listed as xx, yy, zz, yz, xz and xy. The elastic dipole is minus the formation energy's slope in the strain, with the atoms' chemical potentials fixed. The relaxation volume is that energy's slope in the pressure, where 1 Å³ is 6.24 meV/GPa. It's the crystal's change of volume at a fixed number of sites. An atom's listed neighbours are only its nearest, and may leave out bonds that are over about a tenth longer. A charged defect's values depend on where its electrons go, and have the Fermi level tied to the valence band's top unless they name the conduction band. Where a strain splits either edge, dipoles and slopes take its mean, while the series takes the highest valence state and the lowest conduction one. Under biaxial strain the crystal is a film on the named plane with a free face, and under uniaxial stress a bar along the named direction with free sides, both by linear elasticity. Slopes are for the printed orientation under each equivalent plane or direction. The series takes at each sign the one that lowers the energy most, as if the defect could turn. Each charge is oriented and turned by itself, so the difference of two charges' printed slopes needn't be a level's. The values hold only for the printed form and its copies under the host's symmetry. Any form on an unlike site or along an unlike bond (basal instead of along c, or the reverse) wasn't strained, though it can lie close in energy and have slopes of the other sign.", "notes": ["At the charge -2: In the search this pair lay above its separated parts at every Fermi level, so it isn't bound, and would last only while they can't move.", "By the search it can also take the charge +2, at which it wasn't strained."], "host_crystal": {"space_group": "P6_3mc", "a_b_c_Å": {"HSE06": [3.073, 3.073, 10.056], "DD-r²SCAN": [3.069, 3.069, 10.048], "r²SCAN": [3.078, 3.078, 10.077]}, "volume_per_atom_Å3": {"HSE06": 10.28, "DD-r²SCAN": 10.25, "r²SCAN": 10.33}, "bulk_modulus_GPa": {"HSE06": 232, "DD-r²SCAN": 235, "r²SCAN": 227}, "elastic_constants_in_HSE06_GPa": {"C11": 528, "C12": 115, "C13": 57, "C33": 577, "C44": 171, "C66": 207}, "band_gap_eV": {"HSE06": 3.15, "DD-r²SCAN": 3.51, "r²SCAN": 2.61}, "gap_under_pressure_meV_per_GPa": {"HSE06": 2.3, "DD-r²SCAN": 3.0, "r²SCAN": 2.3, "G₀W₀": 4.4}, "dipole_to_add_per_unit_charge_for_the_conduction_band_in_HSE06_eV": [-2.6, -2.6, 6.8, 0.0, 0.0, 0.0]}, "states": [{"charge": 0, "net_spin_μB": 0, "structure_in_HSE06": {"point_group_within_0.1_Å": "1", "in_words": "One F lies between the sites, with 1 C at 1.53 Å and 1 Si at 1.67 Å. One F lies between the sites, with 2 Si at 1.84 to 1.86 Å, 1 Si at 2.05 Å and 1 F at 2.12 Å. One C has 1 F at 1.53 Å and 3 Si at 1.86 to 1.90 Å, and lies 0.61 Å from a site of C, which in the perfect crystal has 4 neighbours at a mean 1.88 Å. The host's other largest moves are Si by 0.47 Å.", "nearest_atoms_Å": ["C 0.96 0.23 -0.51", "F -0.92 0.68 0.80", "F -0.04 -0.91 -0.29", "Si -1.49 -1.06 0.53", "Si 0.45 1.83 0.37", "Si 0.58 0.07 -2.33", "Si 2.20 -0.87 0.34", "Si -2.62 1.75 0.35"]}, "Bader_charges_and_volumes_in_HSE06": "F -0.81 e and 8.1 Å³; F -0.96 e and 7.9 Å³; C -1.61 e and 12.0 Å³; the perfect host's C -2.86 e and 16.3 Å³; the perfect host's Si +2.86 e and 4.3 Å³", "elastic_dipole_eV": {"HSE06": [32.8, 23.4, 17.1, -5.3, -6.6, 9.2], "DD-r²SCAN": [33.5, 23.9, 17.1, -5.4, -6.7, 9.6], "r²SCAN": [33.1, 23.8, 16.7, -5.2, -6.7, 9.5]}, "relaxation_volume_Å3": {"HSE06": 16.8, "DD-r²SCAN": 16.9, "r²SCAN": 17.3}, "slopes_of_the_formation_energy": {"meV_per_%_of_biaxial_strain": {"(0 0 1)": {"HSE06": -528, "DD-r²SCAN": -542, "r²SCAN": -539}}, "meV_per_%_of_strain_under_uniaxial_stress": {"[1 0 0]": {"HSE06": -266, "DD-r²SCAN": -274, "r²SCAN": -272}, "[1 1 0]": {"HSE06": -277, "DD-r²SCAN": -287, "r²SCAN": -286}, "[0 1 0]": {"HSE06": -84, "DD-r²SCAN": -88, "r²SCAN": -89}}}}, {"charge": -2, "net_spin_μB": 0, "structure_in_HSE06": {"point_group_within_0.1_Å": "m", "in_words": "One F lies between the sites, with 3 Si at 1.84 to 1.91 Å. A second has the same distances.", "nearest_atoms_Å": ["F 0.78 1.35 0.00", "F -0.78 -1.35 0.00", "Si 2.28 2.20 -0.64", "Si -0.76 -3.08 -0.64", "Si -0.74 2.21 -0.66", "Si -2.29 -0.47 -0.66", "Si 0.77 -0.44 -0.65"]}, "Bader_charges_and_volumes_in_HSE06": "F -1.00 e and 7.4 Å³; F -1.00 e and 7.4 Å³", "elastic_dipole_eV": {"HSE06": [22.1, 22.0, 33.0, -0.2, 0.3, 0.0], "DD-r²SCAN": [22.4, 22.3, 33.9, -0.2, 0.3, -0.1], "r²SCAN": [21.9, 21.8, 33.4, -0.2, 0.3, -0.1]}, "relaxation_volume_Å3": {"HSE06": 17.8, "DD-r²SCAN": 17.9, "r²SCAN": 18.2}, "relaxation_volume_with_the_Fermi_level_at_the_conduction_band_Å3": {"HSE06": 17.0, "DD-r²SCAN": 16.9, "r²SCAN": 17.5}, "slopes_of_the_formation_energy": {"meV_per_%_of_biaxial_strain": {"(0 0 1)": {"HSE06": -375, "DD-r²SCAN": -386, "r²SCAN": -379}}, "meV_per_%_of_strain_under_uniaxial_stress": {"[1 0 0], [1 1 0], [0 1 0]": {"HSE06": -148, "DD-r²SCAN": -154, "r²SCAN": -152}}}}], "levels": [{"transition": "(0/-2)", "above_the_valence_band_eV": {"HSE06": 2.01, "DD-r²SCAN": 2.12, "r²SCAN": 1.58}, "growth_of_its_distance_from_the_valence_band_meV_per_GPa": {"HSE06": 3, "DD-r²SCAN": 3, "r²SCAN": 3}, "growth_of_its_distance_from_the_conduction_band_meV_per_GPa": {"HSE06": -1, "DD-r²SCAN": 0, "r²SCAN": -1}}], "agreement_of_the_methods": "Each of the defect's volumes and slopes has 3 methods. Of the 9 that aren't close to zero, they agree on every sign, and their range is a median 3% of the largest size. They agree on the order of the charges' volumes.", "series_in_HSE06": {"hydrostatic_pressure": {"volume_change_%": [-1.5, 0.0, 1.5], "pressure_GPa": [3.6, 0.0, -3.38], "band_gap_eV": [3.153, 3.146, 3.138], "charge_0": {"change_in_formation_energy_meV": [372, 0, -360], "mean_distance_from_F_to_its_1_nearest_C_Å": [1.523, 1.528, 1.533], "mean_distance_from_F_to_its_3_nearest_Si_Å": [1.909, 1.916, 1.924]}, "charge_-2": {"change_in_formation_energy_meV": [393, 0, -381], "mean_distance_from_F_to_its_3_nearest_Si_Å": [1.863, 1.87, 1.877]}, "(0/-2)_above_the_valence_band_eV": [2.019, 2.008, 1.997]}, "biaxial_strain_on_(0 0 1)": {"strain_%": [-2.0, -1.0, 0.0, 1.0, 2.0], "stress_GPa": [-13.7, -6.58, 0.0, 6.06, 11.62], "volume_change_per_unit_strain": 1.8, "band_gap_eV": [2.986, 3.073, 3.146, 3.145, 3.042], "rise_of_the_valence_top_beyond_its_mean_slope_meV": [13, 3, 0, 64, 161], "charge_0": {"change_in_formation_energy_meV": [1074, 533, 0, -522, -1029], "mean_distance_from_F_to_its_1_nearest_C_Å": [1.507, 1.517, 1.528, 1.54, 1.553], "mean_distance_from_F_to_its_3_nearest_Si_Å": [1.896, 1.906, 1.916, 1.927, 1.939]}, "charge_-2": {"change_in_formation_energy_meV": [731, 371, 0, -500, -1062], "mean_distance_from_F_to_its_3_nearest_Si_Å": [1.847, 1.859, 1.87, 1.882, 1.893]}, "(0/-2)_above_the_valence_band_eV": [1.837, 1.927, 2.008, 2.019, 1.992]}, "uniaxial_stress_along_[1 0 0]_unless_another_is_named": {"strain_%": [-1.0, 0.0, 1.0], "stress_GPa": [-5.12, 0.0, 4.87], "volume_change_per_unit_strain": 0.71, "band_gap_eV": [3.04, 3.146, 3.069], "rise_of_the_valence_top_beyond_its_mean_slope_meV": [55, 0, 50], "charge_0": {"direction": ["[0 1 0]", null, "[1 1 0]"], "change_in_formation_energy_meV": [84, 0, -274], "mean_distance_from_F_to_its_1_nearest_C_Å": [1.525, 1.528, 1.539], "mean_distance_from_F_to_its_3_nearest_Si_Å": [1.912, 1.916, 1.923]}, "charge_-2": {"direction": ["[1 1 0]", null, "[1 0 0]"], "change_in_formation_energy_meV": [39, 0, -246], "mean_distance_from_F_to_its_3_nearest_Si_Å": [1.866, 1.87, 1.875]}, "(0/-2)_above_the_valence_band_eV": [1.986, 2.008, 2.022]}}, "run_times": ["HSE06 relaxation and search for lower states of the perfect supercell, in the DFT code (160 atoms): 21 s on one H100.", "HSE06 relaxation and search for lower states, in the DFT code, 2 runs (162 atoms): 27 to 33 s each on one H200.", "HSE06 relaxations and searches for lower states under strain of the perfect supercell, in the DFT code, 5 runs (160 atoms): 33 to 60 s each on one H200.", "HSE06 relaxations and searches for lower states under strain, in the DFT code, 2 runs (162 atoms): 145 to 159 s each on one H200.", "DD-r²SCAN relaxation and search for lower states of the perfect supercell, in the DFT code (160 atoms): 26 s on one H100.", "DD-r²SCAN relaxation and search for lower states, in the DFT code, 2 runs (162 atoms): 27 to 30 s each on one H200.", "r²SCAN relaxation and search for lower states of the perfect supercell, in the DFT code (160 atoms): 89 s on 8 vCPUs (AMD EPYC).", "r²SCAN relaxation and search for lower states, in the DFT code, 2 runs (162 atoms): 160 to 176 s each on 8 vCPUs (Intel Xeon)."]}